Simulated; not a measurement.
{"property": "energy of a planar fault", "host": "Cu3Pt", "host_structure": "L1₂", "fault": "coherent twin boundary on (1 1 1)", "series": ["The coherent twin boundary on (1 1 1) in L1₂ crystals", "Planar faults in L1₂ Cu3Pt"], "definition": "The energy is the excess over the perfect crystal, for each unit of the fault's area. The crystal is mirrored across the boundary.", "method": "r²SCAN, with plane waves and PAW, in a periodic cell of 64 atoms with no vacuum, and two boundaries in its 34 Å. The learned potential PET-MAD relaxed 4 shaken starts, and 4 in cells doubled in the plane. r²SCAN relaxed the ideal structure, the potential's lowest and a shake of the best, with the atoms and the cell's third vector free. No atom was added or removed. The plane waves faded out smoothly about a cutoff of 570 eV, with Gaussian smearing of 0.2 eV, and energies are taken to zero width. It was relaxed on 8×8×2 k-points, and its energy is on 16×16×3. The DFT code's search for lower electronic states ran on each final structure, on the coarser mesh, and included magnetic ones. PBEsol, RPBE and LDA repeated it as single points on r²SCAN's structures, at 360, 360 and 360 eV. The structures were scaled by 0.995 for PBEsol, 1.022 for RPBE and 0.985 for LDA, which brings the pure host to that functional's own volume. There is no spin–orbit coupling, and no vibration or temperature. Neighbours are listed out to 3.18 Å, or to 1.22 times the nearest one's distance if that is more.", "known_errors": "Boundaries of this sort haven't been checked against measurements. Cells half as long again moved 14 faults' energies by 1.2 mJ/m² (0.5%) on average, and at most by 9 (2.5%). A search with about three times the starts changed none of 19 boundaries drawn at random. A metal's expansion is an estimate, corrected by the finer mesh's stress and a guessed stiffness, and can differ by 0.05 Å from its relaxed structure's.", "fault_energy_mJ_per_m2": {"r2SCAN": 19.6, "PBEsol": 21.5, "RPBE": 21.2, "LDA": 19.7}, "agreement": "The methods agree on the sign. They span 1.9, or 9% of their mean size.", "at_the_fault_r2SCAN": {"energy_for_each_cell_of_the_plane_meV": 28.8, "area_of_that_cell_ang2": 23.5, "on_the_coarser_mesh_mJ_per_m2": 24.1, "expansion_along_the_normal_ang": -0.02, "nearest_inequivalent_atoms": [{"element": "Cu", "height_ang": -4.25, "neighbours_ang": "4 Pt at 2.603, 8 Cu at 2.604", "bader_charge_e": 0.23}, {"element": "Pt", "height_ang": -4.24, "neighbours_ang": "6 Cu at 2.602, 6 Cu at 2.605", "bader_charge_e": -0.68}, {"element": "Pt", "height_ang": -2.12, "neighbours_ang": "9 Cu at 2.604, 3 Cu at 2.617", "bader_charge_e": -0.67}, {"element": "Cu", "height_ang": -2.12, "neighbours_ang": "2 Cu at 2.595, 2 Pt at 2.602, 6 Cu at 2.604, 2 Pt at 2.605", "bader_charge_e": 0.23}, {"element": "Cu", "height_ang": 0.0, "neighbours_ang": "2 Cu at 2.560, 4 Cu at 2.595, 2 Pt at 2.605, 2 Pt at 2.617, 2 Cu at 2.649", "bader_charge_e": 0.22}, {"element": "Pt", "height_ang": 0.0, "neighbours_ang": "12 Cu at 2.604", "bader_charge_e": -0.68}]}, "starts_on_the_coarser_mesh_r2SCAN": [{"start": "the ideal structure", "atoms": 64, "energy_mJ_per_m2": 24.1, "sideways_move_from_the_ideal_ang": 0.0, "ended": "as the one given"}, {"start": "the potential's lowest", "atoms": 64, "energy_mJ_per_m2": 24.1, "sideways_move_from_the_ideal_ang": 0.0}, {"start": "a shake of the best", "atoms": 64, "energy_mJ_per_m2": 24.1, "sideways_move_from_the_ideal_ang": 0.0}], "perfect_crystal_r2SCAN": {"space_group": "Pm-3m (221)", "unstrained_cell_to_which_the_indices_refer": {"a_ang": 3.684, "b_ang": 3.684, "c_ang": 3.684, "alpha": 90.0, "beta": 90.0, "gamma": 90.0}, "bulk_modulus_at_fixed_shape_and_sites_GPa": 189, "atoms": [{"element": "Cu", "neighbours_ang": "8 Cu at 2.605, 4 Pt at 2.605", "bader_charge_e": 0.23}, {"element": "Pt", "neighbours_ang": "12 Cu at 2.605", "bader_charge_e": -0.68}]}, "structure_r2SCAN": {"space_group": "P6_3/mmc (194)", "cell_ang": [[5.21, 0.0, 0.0], [2.605, 4.512, 0.0], [0.0, 0.0, 33.985]], "atoms_ang": ["Pt 5.210 3.008 0.034", "Cu 1.302 0.752 0.034", "Cu 2.605 3.008 0.034", "Cu 3.907 0.752 0.034", "Pt 2.605 1.504 2.161", "Cu 6.512 3.760 2.159", "Cu 5.210 1.504 2.159", "Cu 3.907 3.760 2.159", "Pt 0.000 0.000 4.285", "Cu 3.908 2.256 4.284", "Cu 2.605 -0.001 4.284", "Cu 1.302 2.256 4.284", "Pt 5.210 3.008 6.407", "Cu 1.302 0.752 6.406", "Cu 2.605 3.009 6.406", "Cu 3.908 0.752 6.406", "Cu 3.885 3.773 8.530", "Cu 5.210 1.478 8.530", "Cu 6.534 3.773 8.530", "Pt 2.605 1.504 8.530", "Cu 3.908 0.752 10.653", "Cu 2.605 3.009 10.653", "Cu 1.302 0.752 10.653", "Pt 5.210 3.008 10.653", "Cu 1.302 2.256 12.776", "Cu 2.605 -0.001 12.776", "Cu 3.908 2.256 12.776", "Pt 0.000 0.000 12.775", "Cu 3.907 3.760 14.901", "Cu 5.210 1.504 14.901", "Cu 6.512 3.760 14.901", "Pt 2.605 1.504 14.899", "Cu 3.907 0.752 17.026", "Cu 2.605 3.008 17.026", "Cu 1.302 0.752 17.026", "Pt 5.210 3.008 17.026", "Cu 1.302 2.256 19.152", "Cu 2.605 0.000 19.152", "Cu 3.907 2.256 19.152", "Pt 0.000 0.000 19.153", "Cu 3.908 3.759 21.276", "Cu 5.210 1.505 21.276", "Cu 6.511 3.759 21.276", "Pt 2.605 1.504 21.278", "Cu 3.906 0.752 23.399", "Cu 2.605 3.007 23.399", "Cu 1.303 0.752 23.399", "Pt 5.210 3.008 23.399", "Cu 1.325 2.243 25.522", "Cu 2.605 0.026 25.522", "Cu 3.885 2.243 25.522", "Pt 0.000 0.000 25.522", "Pt 5.210 3.008 27.646", "Cu 1.303 0.752 27.646", "Cu 2.605 3.007 27.646", "Cu 3.906 0.752 27.646", "Pt 2.605 1.504 29.767", "Cu 6.511 3.759 29.769", "Cu 5.210 1.505 29.769", "Cu 3.908 3.759 29.769", "Pt 0.000 0.000 31.891", "Cu 3.907 2.256 31.893", "Cu 2.605 0.000 31.893", "Cu 1.302 2.256 31.893"]}, "run_times": ["r²SCAN relaxation of the perfect crystal, in the DFT code (4 atoms): 32 s on 8 vCPUs (AMD EPYC).", "a search of a boundary's structures on the learned potential PET-MAD (64 atoms): 47 s on 16 vCPUs (Intel Xeon).", "r²SCAN relaxation of a fault, with single points of it and of the perfect crystal, in the DFT code (64 atoms): 2,875 s on 16 vCPUs (AMD EPYC).", "PBEsol search for the perfect crystal's volume, in the DFT code (4 atoms): 16 s on 8 vCPUs (Intel Xeon).", "PBEsol single points on r²SCAN's structures, in the DFT code (64 atoms): 1,187 s on 16 vCPUs (Intel Xeon).", "RPBE search for the perfect crystal's volume, in the DFT code (4 atoms): 22 s on 8 vCPUs (Intel Xeon).", "RPBE single points on r²SCAN's structures, in the DFT code (64 atoms): 499 s on 16 vCPUs (Intel Xeon).", "LDA search for the perfect crystal's volume, in the DFT code (4 atoms): 14 s on 8 vCPUs (Intel Xeon).", "LDA single points on r²SCAN's structures, in the DFT code (64 atoms): 519 s on 16 vCPUs (AMD EPYC 9755)."]}